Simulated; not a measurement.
{"formula": "Cu3Ga2Cr12Se24", "space_group": "I-4m2", "property": "magnetic ground state among collinear orders", "method": {"name": "r²SCAN", "program": "dft", "known_error": "On metals of V to Ni other than oxides and halides in our tests, it told rightly whether a magnet has a net moment or is an antiferromagnet in 82 of 96, made strong magnets' net moments 14% too large on average, and gave moments to 13 of 22 that have no magnetic order. Its competing phases and elements may have used any of our builds. Put on one zero, their energies agreed within 0.13 meV per atom in nine of ten, but about one magnetic run in fifty ended in another state."}, "notes": ["The moments are spins alone, and a site's is that within a sphere whose radius is about 0.4 of its atom's shortest bond.", "A label such as Cu1 counts that element's sites, in the structure's order.", "The polarisation is averaged over about 0.1 eV.", "Moments that are too large can reverse the polarisation's sign, as they do in iron.", "In our tests r²SCAN made most magnetic metals' net moments too large, a few by over half. A weak moment can be several times too large, and even a large one may not be real.", "Without a U, r²SCAN can turn an insulating sulfide or selenide with moments into a metal, as r²SCAN did GaV₄S₈ in our tests, though most such metals had no gap in HSE06 either."], "caution": "Some of these results are doubtful; see the notes after them.", "values": {"magnetic_order": "ferromagnetic", "kind_of_order_is_decided_in_this_method": true, "net_moment_μB_per_formula_unit": 33.37, "magnetisation_T": 0.46, "site_moments_μB": {"Cu1": -0.2, "Cu2": -0.15, "Cr1": 2.86, "Cr2": 2.88, "Cr3": 2.87, "Se1": -0.15, "Se2": -0.14, "Se3": -0.17, "Se4": -0.16, "Se5": -0.09, "Se6": -0.09}, "spin_polarisation_at_fermi_level_percent": 68, "list_of_orders": [{"order": "parallel spins", "energy_meV_per_magnetic_atom": 0}, {"order": "spins opposed in none of the Cr1–Cr1 pairs at 3.47 Å, none of the Cr1–Cr2 pairs at 3.55 Å, none of the Cr3–Cr3 pairs at 3.64 Å, none at 3.69 Å and all of the Cr1–Cr1 pairs at 3.88 Å", "energy_meV_per_magnetic_atom": 7.9}, {"order": "spins opposed in none of the Cr1–Cr1 pairs at 3.47 Å, none of the Cr1–Cr2 pairs at 3.55 Å, none of the Cr3–Cr3 pairs at 3.64 Å, 1/4 at 3.69 Å and half of the Cr1–Cr1 pairs at 3.88 Å", "energy_meV_per_magnetic_atom": 22}, {"order": "spins opposed in all of the Cr1–Cr1 pairs at 3.47 Å, half of the Cr1–Cr2 pairs at 3.55 Å, half of the Cr3–Cr3 pairs at 3.64 Å, half at 3.69 Å and none of the Cr1–Cr1 pairs at 3.88 Å", "energy_meV_per_magnetic_atom": 37}]}, "structure": {"cell": {"a": 7.386, "c": 31.263}, "sites": [["Cu", "2a", 0, 0, 0], ["Cu", "4f", 0, 0.5, 0.0825], ["Ga", "4e", 0, 0, 0.3323], ["Cr", "8i", 0.2351, 0, 0.7935], ["Cr", "8i", 0.2426, 0, 0.1256], ["Cr", "8i", 0.2495, 0, 0.4595], ["Se", "8i", 0.2353, 0, 0.539], ["Se", "8i", 0.2348, 0, 0.8737], ["Se", "8i", 0.2373, 0, 0.2058], ["Se", "8i", 0.266, 0, 0.0438], ["Se", "8i", 0.2676, 0, 0.3778], ["Se", "8i", 0.2691, 0, 0.7115]], "relaxed_in": "r²SCAN", "starting_structure": "a guess, made by putting other elements into another crystal's structure, and relaxing or resizing it with learned potentials"}, "ground_state": {"method": "r²SCAN", "program": "dft", "energy_above_hull_meV_per_atom": 2}, "notes_on_the_results": {"notes": ["By their coarse meshes of k-points, the list's energies can be several meV off.", "This is the lowest state found from 36 collinear starts. The list's distances and energies, per Cr, are from rougher runs with fewer k-points, on the structure relaxed from parallel spins. With the two compared states relaxed and with the full k-points, the best other state of short period (spins opposed in none of the Cr1–Cr1 pairs at 3.47 Å, none of Cr1–Cr2 at 3.55 Å, none of Cr3–Cr3 at 3.64 Å, 1/4 at 3.69 Å and half of Cr1–Cr1 at 3.88 Å) lies 21 meV per Cr higher. An order that turns over less often, as with two layers up and two down, or unevenly, as with one spin in four, lies closer to parallel spins, at +7.7 meV per Cr with the full k-points, but isn't counted as the best other state. The list leaves out further states, from +23 up.", "It isn't a half-metal: the minority spin has a gap of 0.35 eV, but the Fermi level lies 0.13 eV below it."]}}